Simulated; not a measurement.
{"material": "Fd-3m LiGa(110) on R-3c LaAlO₃(11-20)", "family": "metals on semiconductors and insulators", "design": {"substrate": "LaAlO3", "film": "LiGa", "fit": 1}, "method": "One abrupt interface between two stoichiometric slabs in vacuum, at 0 K, with the film strained to the substrate. Indices are on the axes of each space group's standard setting. Each crystal was relaxed beforehand in r²SCAN+rVV10 in VASP. The learned potential PET-MAD ranked its faces and endings, and with D3 chose the arrangement, and but for magnetic metals and some other magnets set the film's thinning and inner displacements and each slab's far face, which DFT holds as they are. r²SCAN+rVV10 in our DFT code (PAW, 480 eV, dipole correction) relaxed up to 6 Å on each side of the interface, and the same atoms of each slab alone, for up to three pairs of endings. The values are those of the pair with the highest work of separation less the cost of its two cuts, which is the potential's less what the bare slabs gain in DFT. Band edges are those of the unstrained bulk crystals in HSE06, plus any spin–orbit shift from r²SCAN in VASP, lined up by the atoms' potentials in each slab's middle, and followed to the interface along any field there.", "check_against_measurements": {"summary": "The barriers were compared with published measurements on 249 pairs, whatever face was measured and with a pair's two barriers related by its measured gap, and were 0.45 eV off for electrons and 0.53 for holes (root mean square), with the largest misses on wide gaps. Their differences between two substrates under one metal beat predicting none, though for electrons only narrowly without the gaps of over 5 eV, but those between two metals on one substrate didn't: they were 0.44 eV off against 0.38, though 70% of those measured at 0.2 eV or more had the right sign. The works were compared with those of 62 pairs, mostly from liquid drops on ceramics or glass and then raised by 28% (the median by which the solid metals' calculated surface energies exceed their liquids' measured surface tensions), and were 0.76 J/m² too high on average, most of all on nitrides, SiC and diamond, and their differences were worse than predicting none (1.04 against 0.54 J/m²). The dipole is unchecked. Where two metals' barriers were calculated to differ by 0.65 eV or more, the measured difference was typically a third of that, so a ranking of metals is the calculation's, and may not hold in real contacts. The 25 electron barriers that were calculated at 0.6 eV or less, with 1.5 eV or more for holes, were 0.5 eV too low on average. About a fifth of the library was added after this comparison: most of its magnets, ordered alloys and semimetals, every crystal of over 24 atoms, and those with Pr, Nd or a noble gas. Eleven electron barriers with those metals, seven of them Cr's, were then 0.77 eV off, or 0.43 without Cr on BN, which was 2.2 eV too low. Three more were stopped unfinished.", "properties": {"electron barrier": {"bar": "missed, with an error in a change of substrate of 0.63 eV, against a bar of 0.40 and 1.31 for predicting no change", "least_change_taken_as_resolved": "0.65 eV"}, "hole barrier": {"bar": "missed, with an error in a change of substrate of 0.80 eV, against a bar of 0.40 and 1.71 for predicting no change", "least_change_taken_as_resolved": "0.8 eV"}}, "failed": {"a barrier's change between two metals on one substrate": "an error of 0.44 eV, against a bar of 0.40 and 0.38 for predicting no change", "work of separation": "an error in a change of 1.04 J/m², against a bar of 0.45 and 0.54 for predicting no change"}}, "known_limit": "Against measurements of liquid metals on crystals with a gap, this method's works of separation did worse than predicting no change. They are those of ideal, clean faces, and can be many times the measured ones, above all on diamond, SiC and nitrides.", "warnings": ["Nothing tests how far the two crystals would react in time, or whether this interface could be grown. Other faces, endings or oxygen contents can give very different values."], "caution": "Some of these results are doubtful; see the notes after them.", "substrate": {"formula": "LaAlO3", "space_group": "R-3c", "lattice_lengths_A": [5.35, 5.35, 13.066], "face": "(11-20)", "cells_in_the_ending": 1, "outer_planes_before_relaxing": "O₂, La₂Al₂O at 1.4 Å, O at 1.6 Å, O₄ at 2.8 Å (the cut goes through a plane of O₄, and leaves it partly filled, with O₂)", "on_the_relaxed_bare_face": "each element's outermost atom lies at a depth of 0.0 Å for O, 0.9 Å for La and 1.1 Å for Al", "hse06_gap_eV": 5.24, "r2scan_rvv10_gap_without_spin_orbit_coupling_eV": 4.34, "spin_orbit_coupling_included": true, "bare_ionisation_energy_eV": 7.44, "bare_electron_affinity_eV": 2.19}, "film": {"formula": "LiGa", "space_group": "Fd-3m", "lattice_lengths_A": [6.139, 6.139, 6.139], "face": "(110)", "cells_in_the_ending": 1, "outer_planes_before_relaxing": "Li₂Ga₂, Li₂Ga₂ at 2.2 Å", "on_the_relaxed_bare_face": "each element's outermost atom lies at a depth of 0.0 Å for Li and 0.4 Å for Ga", "note": "The lattice lengths are the unstrained crystal's, and the bare levels the strained film's.", "bare_work_function_eV": 4.1}, "fit": "3 cells of LiGa(110) on 2 of LaAlO₃(11-20), with [1-1-2] along [2-201], in 80.7 Å² and 212 atoms; the film is strained by +0.6% and +0.3% in the plane and +0.1% along its normal", "values": {"electron_barrier_eV": 0.88, "hole_barrier_eV": 4.37, "work_of_separation_J_per_m2": 1.22, "shortest_distance_across_A": 1.77, "interface_dipole_eV": 1.02}, "standard_errors": {}, "definitions": {"electron_barrier_eV": "The substrate's conduction edge less the Fermi level.", "hole_barrier_eV": "The Fermi level less the substrate's valence edge.", "work_of_separation_J_per_m2": "The energy to part the interface into two relaxed slabs, with the film still strained.", "shortest_distance_across_A": "The shortest distance between an atom of the substrate and one of the film.", "interface_dipole_eV": "How far joining raises the film's levels against the substrate's, from where a common vacuum level puts them."}, "search": ["the learned potential PET-MAD, with D3's dispersion, relaxed 30 placings of 3 pairs of endings, and has a work of separation of 1.49 J/m² for this one", "LaAlO₃ ends, before relaxing and in one cell of its face, in O₂, La₂Al₂O at 1.4 Å, O at 1.6 Å, O₄ at 2.8 Å (the cut goes through a plane of O₄, and leaves it partly filled, with O₂)", "LiGa ends, before relaxing and in one cell of its face, in Li₂Ga₂, Li₂Ga₂ at 2.2 Å"], "other_endings": ["in the same DFT with LaAlO₃ ending in O₂, La₂Al₂O at 1.2 Å, O at 1.4 Å, O₄ at 2.6 Å (the cut goes through a plane of O₄, and leaves it partly filled, with O₂), which ranks 0.19 J/m² behind: electron barrier 0.95 eV, hole barrier 4.30 eV, dipole +0.85 eV and work of separation 0.88 J/m², with a bare ionisation energy of 7.54 eV for LaAlO₃ and Li–O nearest across (its joined cell's furthest atom, of Li, moved 1.41 Å; less sure, for a rearranged joined cell)", "in the same DFT with LaAlO₃ ending in another arrangement of the same planes, which ranks 0.28 J/m² behind: electron barrier 1.16 eV, hole barrier 4.08 eV, dipole +0.54 eV and work of separation 0.89 J/m², with a bare ionisation energy of 7.64 eV for LaAlO₃ and Li–O nearest across (its joined cell's furthest atom, of Li, moved 1.13 Å)"], "bonding": "shortest distance across 1.77 Å (Li–O, the film's atom first); contacts within 1.17 times their covalent radii and 0.7 Å of both atoms' shortest: Li–O 12.4 per nm² at 1.77–2.18 Å, Ga–O 2.5 per nm² at 2.03–2.16 Å, Li–Al 2.5 per nm² at 2.72–2.74 Å, Ga–La 6.2 per nm² at 3.10–3.39 Å", "structure": {"cell_A": [[-0.02, 7.558, 0.0], [-10.679, 0.0, 0.0], [0.0, 0.0, 44.8]], "symbols": "O O O La La Al Al O O O O O O La La Al Al O O O O O O La La Al Al O O O O O O La La Al Al O O O O O O La La Al Al O O O O O O La La Al Al O O O O O O La La Al Al O O O O O O La La Al Al O O O O O O La La Al Al O O O O O O La La Al Al O O O O O O La La Al Al O O O O O O La La Al Al O O O O O O La La Al Al O O O O O O La La Al Al O O O Li Li Ga Ga Li Li Ga Ga Li Li Ga Ga Li Li Ga Ga Li Li Ga Ga Li Li Ga Ga Li Li Ga Ga Li Li Ga Ga Li Li Ga Ga Li Li Ga Ga Li Li Ga Ga Li Li Ga Ga Li Li Ga Ga Li Li Ga Ga Li Li Ga Ga Li Li Ga Ga Li Li Ga Ga Li Li Ga Ga", "substrate_atoms": 140, "positions_from_the_learned_potential_A": [[-3.68, 0.02, 6.93], [-3.71, 3.77, 6.98], [-0.18, 5.68, 7.78], [-2.74, 5.68, 7.9], [-2.74, 1.9, 7.92], [-10.53, 7.53, 8.03], [-10.54, 3.81, 8.05], [-0.11, 1.88, 7.95], [-1.43, 3.82, 9.13], [-4.1, 7.45, 9.45], [-1.38, 7.52, 9.21], [-4.15, 3.87, 9.52], [-2.69, 1.89, 10.52], [-0.02, 1.88, 10.65], [-0.06, 5.69, 10.67], [-2.67, 3.77, 10.65], [-2.67, 0.01, 10.65], [-2.63, 5.67, 10.77], [-4.01, 0.09, 12.0], [-1.25, 3.67, 11.89], [-3.9, 3.69, 12.11], [-1.34, 0.1, 11.99], [-0.02, 5.67, 13.17], [-2.68, 5.67, 13.32], [-2.67, 1.89, 13.32], [-0.02, 7.56, 13.32], [-0.01, 3.78, 13.32], [-0.01, 1.89, 13.47], [-1.42, 3.89, 14.59], [-3.95, 7.45, 14.59], [-1.28, 7.45, 14.74], [-4.09, 3.89, 14.74], [-2.67, 1.89, 15.85], [-0.01, 1.89, 16.0], [-0.02, 5.67, 16.0], [-2.68, 3.78, 16.0], [-2.69, 7.56, 16.0], [-2.68, 5.67, 16.15], [-4.08, 0.11, 17.26], [-1.27, 3.67, 17.26], [-3.94, 3.67, 17.41], [-1.41, 0.11, 17.41], [-0.02, 5.67, 18.52], [-2.68, 5.67, 18.67], [-2.67, 1.89, 18.67], [-0.02, 7.56, 18.67], [-0.01, 3.78, 18.67], [-0.01, 1.89, 18.82], [-1.41, 3.85, 19.92], [-3.99, 7.48, 20.0], [-1.28, 7.49, 20.11], [-4.07, 3.86, 20.05], [-2.69, 1.88, 21.26], [-0.01, 1.88, 21.33], [-0.02, 5.67, 21.32], [-2.67, 3.77, 21.28], [-2.69, 7.55, 21.37], [-2.66, 5.67, 21.4], [-4.03, 0.03, 22.73], [-1.26, 3.69, 22.54], [-3.98, 3.75, 22.65], [-1.41, 0.07, 22.84], [-10.68, 5.67, 23.84], [-2.62, 5.52, 23.89], [-2.72, 1.98, 23.96], [-5.42, 0.05, 23.93], [-0.04, 3.75, 24.04], [-5.3, 1.91, 23.99], [-6.33, 7.49, 25.53], [-4.02, 4.08, 25.27], [-9.02, 0.02, 6.93], [-9.05, 3.77, 6.98], [-5.52, 5.68, 7.78], [-8.08, 5.68, 7.9], [-8.08, 1.9, 7.92], [-5.19, 7.53, 8.03], [-5.2, 3.81, 8.05], [-5.45, 1.88, 7.95], [-6.77, 3.82, 9.13], [-9.44, 7.45, 9.45], [-6.72, 7.52, 9.21], [-9.49, 3.87, 9.52], [-8.03, 1.89, 10.52], [-5.36, 1.88, 10.65], [-5.4, 5.69, 10.67], [-8.01, 3.77, 10.65], [-8.01, 0.01, 10.65], [-7.97, 5.67, 10.77], [-9.35, 0.09, 12.0], [-6.59, 3.67, 11.89], [-9.24, 3.69, 12.11], [-6.68, 0.1, 11.99], [-5.35, 5.67, 13.17], [-8.02, 5.67, 13.32], [-8.01, 1.89, 13.32], [-5.36, 7.56, 13.32], [-5.35, 3.78, 13.32], [-5.34, 1.89, 13.47], [-6.76, 3.89, 14.59], [-9.29, 7.45, 14.59], [-6.62, 7.45, 14.74], [-9.43, 3.89, 14.74], [-8.01, 1.89, 15.85], [-5.34, 1.89, 16.0], [-5.35, 5.67, 16.0], [-8.02, 3.78, 16.0], [-8.03, 7.56, 16.0], [-8.02, 5.67, 16.15], [-9.42, 0.11, 17.26], [-6.61, 3.67, 17.26], [-9.28, 3.67, 17.41], [-6.75, 0.11, 17.41], [-5.35, 5.67, 18.52], [-8.02, 5.67, 18.67], [-8.01, 1.89, 18.67], [-5.36, 7.56, 18.67], [-5.35, 3.78, 18.67], [-5.34, 1.89, 18.82], [-6.72, 3.87, 20.01], [-9.3, 7.47, 19.96], [-6.64, 7.46, 20.1], [-9.43, 3.86, 20.12], [-8.01, 1.9, 21.27], [-5.35, 1.92, 21.33], [-5.34, 5.66, 21.33], [-8.02, 3.78, 21.38], [-8.01, 0.0, 21.34], [-8.04, 5.66, 21.5], [-9.37, 0.09, 22.64], [-6.68, 3.73, 22.76], [-9.27, 3.66, 22.87], [-6.79, 0.09, 22.77], [-5.4, 5.72, 23.89], [-8.07, 5.67, 23.99], [-7.99, 1.9, 24.05], [-10.61, 7.55, 23.99], [-5.3, 3.8, 24.03], [-0.03, 1.81, 24.19], [-9.32, 7.45, 25.39], [-1.47, 3.71, 25.1], [-8.51, 5.23, 37.85], [-0.65, 5.02, 37.87], [-2.3, 2.67, 37.61], [-10.4, 2.54, 37.61], [-1.44, 3.89, 35.43], [-0.58, 1.32, 35.43], [-9.46, 3.88, 35.49], [-10.38, 6.36, 35.49], [-8.59, 5.11, 33.27], [-0.57, 5.12, 33.28], [-2.35, 2.59, 33.27], [-10.35, 2.6, 33.27], [-1.43, 3.91, 31.1], [-0.53, 1.37, 31.06], [-9.46, 3.87, 31.06], [-10.42, 6.37, 31.08], [-8.55, 5.11, 28.79], [-0.63, 5.07, 28.78], [-2.32, 2.71, 28.96], [-10.37, 2.62, 28.83], [-2.46, 4.13, 26.49], [-0.72, 2.27, 26.12], [-9.45, 3.96, 26.61], [-10.34, 6.4, 26.85], [-1.38, 0.19, 37.85], [-4.21, 7.54, 37.87], [-5.86, 5.18, 37.61], [-3.28, 5.06, 37.61], [-5.01, 6.41, 35.43], [-4.14, 3.84, 35.43], [-2.34, 6.4, 35.49], [-3.25, 1.32, 35.49], [-1.45, 0.07, 33.27], [-4.11, 0.09, 33.28], [-5.92, 5.11, 33.27], [-3.24, 5.12, 33.27], [-5.08, 6.32, 31.05], [-4.09, 3.88, 31.1], [-2.39, 6.41, 31.07], [-3.21, 1.36, 31.11], [-1.38, 0.26, 28.84], [-4.2, 7.46, 28.91], [-5.88, 5.06, 28.78], [-3.23, 5.14, 28.88], [-5.06, 5.76, 25.89], [-4.57, 3.45, 26.81], [-2.24, 6.77, 26.69], [-3.27, 1.33, 27.08], [-4.94, 2.71, 37.85], [-7.76, 2.5, 37.87], [-9.41, 0.15, 37.61], [-6.83, 0.02, 37.61], [-8.55, 1.37, 35.43], [-7.71, 6.36, 35.43], [-5.89, 1.36, 35.49], [-6.81, 3.84, 35.49], [-5.02, 2.59, 33.27], [-7.68, 2.61, 33.28], [-9.46, 0.07, 33.27], [-6.78, 0.09, 33.27], [-8.52, 1.38, 31.09], [-7.78, 6.33, 31.1], [-5.88, 1.3, 31.15], [-6.78, 3.84, 31.04], [-4.96, 2.48, 29.09], [-7.71, 2.57, 28.78], [-9.43, 0.07, 29.04], [-6.81, 0.04, 29.06], [-9.07, 1.24, 26.81], [-7.5, 6.65, 26.78], [-5.88, 1.25, 26.95], [-6.99, 3.76, 26.55]], "relaxed_positions_A": [[-3.68, 0.02, 6.93], [-3.71, 3.77, 6.98], [-0.18, 5.68, 7.78], [-2.74, 5.68, 7.9], [-2.74, 1.9, 7.92], [-10.53, 7.53, 8.03], [-10.54, 3.81, 8.05], [-0.11, 1.88, 7.95], [-1.43, 3.82, 9.13], [-4.1, 7.45, 9.45], [-1.38, 7.52, 9.21], [-4.15, 3.87, 9.52], [-2.69, 1.89, 10.52], [-0.02, 1.88, 10.65], [-0.06, 5.69, 10.67], [-2.67, 3.77, 10.65], [-2.67, 0.01, 10.65], [-2.63, 5.67, 10.77], [-4.01, 0.09, 12.0], [-1.25, 3.67, 11.89], [-3.9, 3.69, 12.11], [-1.34, 0.1, 11.99], [-0.02, 5.67, 13.17], [-2.68, 5.67, 13.32], [-2.67, 1.89, 13.32], [-0.02, 7.56, 13.32], [-0.01, 3.78, 13.32], [-0.01, 1.89, 13.47], [-1.42, 3.89, 14.59], [-3.95, 7.45, 14.59], [-1.28, 7.45, 14.74], [-4.09, 3.89, 14.74], [-2.67, 1.89, 15.85], [-0.01, 1.89, 16.0], [-0.02, 5.67, 16.0], [-2.68, 3.78, 16.0], [-2.69, 7.56, 16.0], [-2.68, 5.67, 16.15], [-4.08, 0.11, 17.26], [-1.27, 3.67, 17.26], [-3.94, 3.67, 17.41], [-1.41, 0.11, 17.41], [-0.02, 5.67, 18.52], [-2.68, 5.67, 18.67], [-2.67, 1.89, 18.67], [-0.02, 7.56, 18.67], [-0.01, 3.78, 18.67], [-0.01, 1.89, 18.82], [-1.43, 3.86, 19.89], [-3.97, 7.47, 19.97], [-1.27, 7.48, 20.11], [-4.08, 3.87, 20.05], [-2.68, 1.88, 21.22], [-0.01, 1.89, 21.36], [-0.01, 5.67, 21.33], [-2.67, 3.77, 21.29], [-2.69, 7.55, 21.38], [-2.67, 5.67, 21.4], [-4.05, 0.05, 22.69], [-1.23, 3.7, 22.51], [-3.97, 3.73, 22.66], [-1.42, 0.06, 22.85], [-10.65, 5.68, 23.83], [-2.61, 5.52, 23.92], [-2.74, 1.98, 24.05], [-5.44, 0.03, 23.93], [-0.03, 3.74, 24.03], [-5.31, 1.89, 24.0], [-6.36, 7.47, 25.52], [-4.02, 4.06, 25.26], [-9.02, 0.02, 6.93], [-9.05, 3.77, 6.98], [-5.52, 5.68, 7.78], [-8.08, 5.68, 7.9], [-8.08, 1.9, 7.92], [-5.19, 7.53, 8.03], [-5.2, 3.81, 8.05], [-5.45, 1.88, 7.95], [-6.77, 3.82, 9.13], [-9.44, 7.45, 9.45], [-6.72, 7.52, 9.21], [-9.49, 3.87, 9.52], [-8.03, 1.89, 10.52], [-5.36, 1.88, 10.65], [-5.4, 5.69, 10.67], [-8.01, 3.77, 10.65], [-8.01, 0.01, 10.65], [-7.97, 5.67, 10.77], [-9.35, 0.09, 12.0], [-6.59, 3.67, 11.89], [-9.24, 3.69, 12.11], [-6.68, 0.1, 11.99], [-5.35, 5.67, 13.17], [-8.02, 5.67, 13.32], [-8.01, 1.89, 13.32], [-5.36, 7.56, 13.32], [-5.35, 3.78, 13.32], [-5.34, 1.89, 13.47], [-6.76, 3.89, 14.59], [-9.29, 7.45, 14.59], [-6.62, 7.45, 14.74], [-9.43, 3.89, 14.74], [-8.01, 1.89, 15.85], [-5.34, 1.89, 16.0], [-5.35, 5.67, 16.0], [-8.02, 3.78, 16.0], [-8.03, 7.56, 16.0], [-8.02, 5.67, 16.15], [-9.42, 0.11, 17.26], [-6.61, 3.67, 17.26], [-9.28, 3.67, 17.41], [-6.75, 0.11, 17.41], [-5.35, 5.67, 18.52], [-8.02, 5.67, 18.67], [-8.01, 1.89, 18.67], [-5.36, 7.56, 18.67], [-5.35, 3.78, 18.67], [-5.34, 1.89, 18.82], [-6.74, 3.89, 19.98], [-9.28, 7.46, 19.93], [-6.63, 7.44, 20.09], [-9.44, 3.88, 20.12], [-8.0, 1.9, 21.2], [-5.34, 1.91, 21.36], [-5.35, 5.66, 21.35], [-8.02, 3.78, 21.39], [-8.01, 0.0, 21.34], [-8.05, 5.66, 21.52], [-9.4, 0.12, 22.59], [-6.65, 3.71, 22.71], [-9.25, 3.63, 22.87], [-6.8, 0.1, 22.76], [-5.39, 5.72, 23.86], [-8.06, 5.66, 24.05], [-7.98, 1.89, 24.12], [-10.59, 7.56, 23.97], [-5.3, 3.8, 24.03], [-0.06, 1.82, 24.17], [-9.3, 7.5, 25.35], [-1.46, 3.73, 25.09], [-8.51, 5.25, 37.91], [-0.65, 5.04, 37.93], [-2.3, 2.69, 37.67], [-10.4, 2.56, 37.67], [-1.44, 3.91, 35.49], [-0.58, 1.34, 35.49], [-9.46, 3.9, 35.55], [-10.38, 6.39, 35.55], [-8.59, 5.14, 33.34], [-0.57, 5.15, 33.34], [-2.35, 2.62, 33.33], [-10.35, 2.63, 33.33], [-1.42, 3.94, 31.16], [-0.55, 1.39, 31.12], [-9.46, 3.89, 31.1], [-10.42, 6.39, 31.14], [-8.56, 5.14, 28.86], [-0.65, 5.09, 28.86], [-2.31, 2.76, 29.02], [-10.36, 2.64, 28.89], [-2.45, 4.13, 26.51], [-0.69, 2.3, 26.15], [-9.46, 4.0, 26.65], [-10.4, 6.42, 26.87], [-1.38, 0.21, 37.91], [-4.22, 7.56, 37.93], [-5.87, 5.21, 37.67], [-3.29, 5.08, 37.67], [-5.01, 6.43, 35.49], [-4.15, 3.86, 35.49], [-2.35, 6.42, 35.55], [-3.25, 1.35, 35.55], [-1.46, 0.1, 33.34], [-4.12, 0.11, 33.34], [-5.92, 5.14, 33.33], [-3.24, 5.15, 33.33], [-5.06, 6.35, 31.11], [-4.1, 3.9, 31.17], [-2.38, 6.44, 31.11], [-3.23, 1.37, 31.14], [-1.41, 0.29, 28.87], [-4.22, 7.47, 28.92], [-5.88, 5.07, 28.82], [-3.24, 5.16, 28.95], [-5.05, 5.77, 25.91], [-4.58, 3.46, 26.84], [-2.35, 6.76, 26.75], [-3.24, 1.39, 27.14], [-4.94, 2.73, 37.91], [-7.76, 2.52, 37.93], [-9.41, 0.17, 37.67], [-6.83, 0.04, 37.67], [-8.56, 1.39, 35.49], [-7.71, 6.38, 35.49], [-5.89, 1.38, 35.55], [-6.81, 3.87, 35.55], [-5.02, 2.62, 33.34], [-7.68, 2.63, 33.34], [-9.47, 0.1, 33.33], [-6.79, 0.11, 33.33], [-8.54, 1.39, 31.14], [-7.77, 6.35, 31.16], [-5.9, 1.32, 31.2], [-6.79, 3.85, 31.09], [-4.94, 2.51, 29.14], [-7.69, 2.58, 28.84], [-9.45, 0.09, 29.07], [-6.82, 0.04, 29.09], [-9.01, 1.24, 26.86], [-7.49, 6.61, 26.83], [-5.89, 1.25, 26.97], [-6.99, 3.76, 26.58]], "largest_force_eV_per_A": 0.02}, "notes_on_the_results": {"warnings": ["LaAlO₃'s bare levels, and so the dipole, are those of its partly filled plane, and may be far from a real surface's. So may the line-up, where the crystals hardly bond.", "The joined cell has rearranged, moving an atom of O in LaAlO₃ by 2.7 Å, and another search could end elsewhere."]}, "run_times": ["structure search with the learned potential PET-MAD and D3 (212 atoms): 506 s on 16 vCPUs (Intel Xeon).", "r²SCAN+rVV10 potentials and edges of a bulk crystal in our DFT code (10 atoms): 9 s on 16 vCPUs (Intel Xeon).", "HSE06 band edges of a bulk crystal in our DFT code (10 atoms): 6 s on 16 vCPUs (AMD EPYC).", "r²SCAN+rVV10 relaxation of a slab in our DFT code, 7 runs (72 to 212 atoms): 77 to 1,366 s each on 16 vCPUs (Intel Xeon).", "r²SCAN+rVV10 single point of a slab in our DFT code, 7 runs (72 to 212 atoms): 41 to 621 s each on 16 vCPUs (AMD EPYC, Intel Xeon)."]}